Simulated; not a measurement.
{"property": "segregation of a dopant, solute or vacancy to a planar fault", "host": "AlN", "host_structure": "wurtzite", "fault": "inversion domain boundary of the type IDB* on (1 0 -1 0)", "guest": "a vacancy of N, at a charge of +1", "series": ["Guests on sites of N at the inversion domain boundary of the type IDB* on (1 0 -1 0) in wurtzite AlN"], "definition": "A segregation energy is that of the cell with the guest at a site, less that with it at the reference, 9.0 Å from the fault's middle. A negative one means that the fault binds the guest. The two elements change places across the boundary, and one side is shifted by c/2, so that as built no like atoms bond. The cell has a uniform background of opposite charge, and no free carriers. The record is for this charge alone, which needn't be the stable one.", "method": "r²SCAN, with plane waves and PAW, in a fixed periodic cell of 336 sites, in which the faults lie 19 Å apart and the guest 9.3 Å from its images. The learned potential PET-MAD, which knows no charge, relaxed 18 starts, with the guest or its neighbours pushed off each site. r²SCAN relaxed every atom, from each ideal site, shaken and without symmetry. The plane waves faded out smoothly about a cutoff of 510 eV, with Gaussian smearing of 0.01 eV, and energies are taken to zero width. The k-mesh was 2×2×1, shifted off Γ. The DFT code's search for lower electronic states ran on each final structure, and included magnetic ones. HSE06 and PBEsol repeated the main sites as single points on r²SCAN's structures, at 480 and 480 eV. The structures were scaled by 1.002 for PBEsol, which brings the pure host to that functional's own volume. There is no spin–orbit coupling, and no vibration or temperature. Neighbours are listed out to 2.30 Å, or to 1.22 times the nearest one's distance if that is more.", "known_errors": "No segregation energy has been checked against a measurement. Wider or longer cells moved ten guests' energies by 0.003 eV (3%) on average, and at most by 0.019. A search with about three times the starts, and harder shakes, changed one of 32 cases drawn at random by over 0.01 eV: an interstitial H, by 0.08. None of those guests had a lone pair.", "segregation_energy_on_the_site_nearest_the_fault's_middle_eV": {"r2SCAN": -0.218, "HSE06": -0.206, "PBEsol": -0.199}, "agreement": "The methods agree on the sign. They span 0.019, or 9% of their mean size.", "sites": [{"height_ang": -0.94, "segregation_energy_eV": {"r2SCAN": -0.218, "HSE06": -0.206, "PBEsol": -0.199}, "r2SCAN": {"without_the_guest": {"neighbours_ang": "2 Al at 1.871, 1 Al at 1.883, 1 Al at 1.921", "bader_charge_e": -2.5}, "neighbours_ang": "2 Al at 1.892, 1 Al at 1.900, 1 Al at 2.100", "gap_on_a_mesh_that_misses_the_band_edges_eV": 3.8}}, {"height_ang": -1.81, "segregation_energy_eV": {"r2SCAN": 0.038, "HSE06": 0.046, "PBEsol": 0.025}, "r2SCAN": {"without_the_guest": {"neighbours_ang": "2 Al at 1.874, 2 Al at 1.892", "bader_charge_e": -2.51}, "neighbours_ang": "2 Al at 1.897, 1 Al at 1.947, 1 Al at 1.980", "gap_on_a_mesh_that_misses_the_band_edges_eV": 3.57}}, {"height_ang": -3.6, "segregation_energy_eV": {"r2SCAN": -0.023}, "r2SCAN": {"without_the_guest": {"neighbours_ang": "2 Al at 1.887, 2 Al at 1.897", "bader_charge_e": -2.5}, "neighbours_ang": "2 Al at 1.934, 1 Al at 1.971, 1 Al at 1.980", "gap_on_a_mesh_that_misses_the_band_edges_eV": 3.81}}, {"height_ang": -4.5, "segregation_energy_eV": {"r2SCAN": 0.013}, "r2SCAN": {"without_the_guest": {"neighbours_ang": "3 Al at 1.888, 1 Al at 1.901", "bader_charge_e": -2.5}, "neighbours_ang": "2 Al at 1.934, 1 Al at 1.952, 1 Al at 1.987", "gap_on_a_mesh_that_misses_the_band_edges_eV": 3.8}}, {"height_ang": -7.19, "segregation_energy_eV": {"r2SCAN": 0.003}, "r2SCAN": {"without_the_guest": {"neighbours_ang": "3 Al at 1.888, 1 Al at 1.900", "bader_charge_e": -2.5}, "neighbours_ang": "2 Al at 1.940, 1 Al at 1.950, 1 Al at 1.980", "gap_on_a_mesh_that_misses_the_band_edges_eV": 3.86}}, {"height_ang": 8.98, "role": "the reference", "stands_at_eV": 0.0, "r2SCAN": {"without_the_guest": {"neighbours_ang": "3 Al at 1.888, 1 Al at 1.900", "bader_charge_e": -2.5}, "neighbours_ang": "2 Al at 1.940, 1 Al at 1.949, 1 Al at 1.978", "gap_on_a_mesh_that_misses_the_band_edges_eV": 3.87}}], "clean_fault_r2SCAN": {"energy_mJ_per_m2": 245, "expansion_along_the_normal_ang": 0.029, "volume_for_each_site_ang3": 10.42}, "perfect_crystal_r2SCAN": {"space_group": "P6_3mc (186)", "unstrained_cell_to_which_the_indices_refer": {"a_ang": 3.107, "b_ang": 3.107, "c_ang": 4.979, "alpha": 90.0, "beta": 90.0, "gamma": 120.0}, "bulk_modulus_at_fixed_shape_and_sites_GPa": 211, "unstrained_gap_eV": 4.91}, "structures_r2SCAN": {"about": "The atoms are those nearest the guest, in Å from it, with z along the fault's normal.", "cell_ang": [[9.321, 0.0, 0.0], [0.0, 9.958, 0.0], [0.0, 0.0, 37.73]], "at_a_height_of_-0.94_ang": ["Al -1.571 -0.584 -0.877", "Al 1.571 -0.584 -0.877", "Al 0.000 0.098 1.897", "Al 0.000 2.100 0.010", "N 0.000 1.991 1.847", "N -1.541 -2.462 -0.863", "N 1.541 -2.462 -0.863", "N -1.542 0.016 -2.648", "N 1.542 0.016 -2.648", "N -1.559 2.504 -0.875", "N 1.559 2.504 -0.875", "Al 0.000 -3.080 -0.001", "N 3.097 0.005 0.003", "N -3.097 0.005 0.003", "N -1.548 -0.491 2.730", "N 1.548 -0.491 2.730"], "at_the_reference": ["Al 1.595 0.609 0.922", "Al -1.595 0.609 0.922", "Al 0.000 0.611 -1.851", "Al 0.000 -1.978 0.000", "N 0.000 -2.468 -1.791", "N -1.553 -2.468 0.896", "N 1.553 -2.468 0.896", "N 0.000 2.488 -1.783", "N 1.546 2.488 0.891", "N -1.546 2.488 0.891", "N 1.545 0.003 2.681", "Al 0.000 3.095 0.000", "N -1.553 0.003 -2.678", "N -1.545 0.003 2.681", "N 1.553 0.003 -2.678", "N -3.100 0.005 -0.005", "N 3.101 0.005 -0.005"]}, "run_times": ["r²SCAN relaxation of the perfect crystal, in the DFT code (4 atoms): 10 s on 8 vCPUs (AMD EPYC).", "a search of a boundary's structures on the learned potential PET-MAD (56 atoms): 50 s on 16 vCPUs (AMD EPYC).", "r²SCAN relaxation of a fault, with single points of it and of the perfect crystal, in the DFT code (56 atoms): 285 s on 16 vCPUs (AMD EPYC).", "a search of a guest's sites and forms on the learned potential PET-MAD (336 atoms): 161 s on 16 vCPUs (AMD EPYC).", "r²SCAN runs of the wide cell without a guest, in the DFT code, 2 runs (336 atoms): 14 to 100 s each on 16 vCPUs (AMD EPYC).", "r²SCAN relaxation and single point of a guest at one site, in the DFT code, 6 runs (335 atoms): 219 to 357 s each on 16 vCPUs (AMD EPYC).", "HSE06 single points on r²SCAN's structures, in the DFT code (335 atoms): 2,971 s on 32 vCPUs (AMD EPYC 9755).", "PBEsol search for the perfect crystal's volume, in the DFT code (4 atoms): 4 s on 8 vCPUs (AMD EPYC).", "PBEsol single points on r²SCAN's structures, in the DFT code, 3 runs (335 atoms): 153 to 253 s each on 16 vCPUs (Intel Xeon 6975P-C)."]}